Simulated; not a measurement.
{"material": "Pm-3m BaZrO₃(100) on P6₃/mmc MoSe₂(0001)", "family": "junctions of semiconductors and insulators", "design": {"substrate": "MoSe2", "film": "BaZrO3", "fit": 1}, "method": "One abrupt interface between two stoichiometric slabs in vacuum, at 0 K, with the film strained to the substrate. Indices are on the axes of each space group's standard setting. Each crystal was relaxed beforehand in r²SCAN+rVV10 in VASP. The learned potential PET-MAD ranked its faces and endings, and with D3 chose the arrangement, and but for magnetic metals and some other magnets set the film's thinning and inner displacements and each slab's far face, which DFT holds as they are. r²SCAN+rVV10 in our DFT code (PAW, 480 eV, dipole correction) relaxed up to 6 Å on each side of the interface, and the same atoms of each slab alone, for up to three pairs of endings. The values are those of the pair with the highest work of separation less the cost of its two cuts, which is the potential's less what the bare slabs gain in DFT. Band edges are those of the unstrained bulk crystals in HSE06, plus any spin–orbit shift from r²SCAN in VASP, lined up by the atoms' potentials in each slab's middle, and followed to the interface along any field there.", "check_against_measurements": {"summary": "The valence offsets were compared with published measurements on 103 pairs, whatever face was measured, and the conduction offsets on 40, many of them derived from measured gaps. They were 0.91 and 0.93 eV off (root mean square). Half of the valence offsets were within 0.38 eV, but 19 missed by over 1 eV, and the worst by 3.9 eV. Sorted afterwards, those with a face that is said to be made neutral by a partly filled plane, or with a warning of a field, did no better than predicting no change, and those with a gap of over 6 eV were about 1.2 eV off. The work and the dipole are unchecked. About a fifth of the library was added after this comparison: most of its magnets, ordered alloys and semimetals, every crystal of over 24 atoms, and those with Pr, Nd or a noble gas.", "properties": {"valence offset": {"bar": "missed, with a mean error in a change of 0.92 eV, against a bar of 0.35 and 1.76 for predicting no change", "least_change_taken_as_resolved": "0.95 eV"}, "conduction offset": {"bar": "missed, with a mean error in a change of 0.70 eV, against a bar of 0.35 and 1.42 for predicting no change", "least_change_taken_as_resolved": "0.95 eV"}}}, "warnings": ["Nothing tests how far the two crystals would react in time, or whether this interface could be grown. Other faces, endings or oxygen contents can give very different values."], "substrate": {"formula": "MoSe2", "space_group": "P6_3/mmc", "lattice_lengths_A": [3.31, 3.31, 13.126], "face": "(0001)", "cells_in_the_ending": 1, "outer_planes_before_relaxing": "Se, Mo at 1.7 Å", "on_the_relaxed_bare_face": "each element's outermost atom lies at a depth of 0.0 Å for Se and 1.7 Å for Mo", "hse06_gap_eV": 1.4, "r2scan_rvv10_gap_without_spin_orbit_coupling_eV": 1.0, "spin_orbit_coupling_included": true, "bare_ionisation_energy_eV": 5.4, "bare_electron_affinity_eV": 4.0}, "film": {"formula": "BaZrO3", "space_group": "Pm-3m", "lattice_lengths_A": [4.195, 4.195, 4.195], "face": "(100)", "cells_in_the_ending": 1, "outer_planes_before_relaxing": "ZrO₂, BaO at 2.1 Å", "on_the_relaxed_bare_face": "each element's outermost atom lies at a depth of 0.0 Å for O, 0.0 Å for Zr and 2.0 Å for Ba", "note": "The lattice lengths are the unstrained crystal's, and the bare levels the strained film's.", "hse06_gap_eV": 4.68, "r2scan_rvv10_gap_without_spin_orbit_coupling_eV": 3.74, "spin_orbit_coupling_included": true, "bare_ionisation_energy_eV": 6.36, "bare_electron_affinity_eV": 1.68}, "fit": "5 cells of BaZrO₃(100) on 9 of MoSe₂(0001), with [011] along [1-100], in 85.4 Å² and 233 atoms; the film is strained by +0.4% and −3.4% in the plane and +1.0% along its normal", "values": {"valence_offset_eV": -0.94, "conduction_offset_eV": 2.34, "work_of_separation_J_per_m2": 0.52, "shortest_distance_across_A": 3.04, "interface_dipole_eV": 0.03, "alignment": "straddling (type I), with the lower conduction edge in MoSe₂ and the higher valence edge in MoSe₂"}, "standard_errors": {}, "definitions": {"valence_offset_eV": "The film's valence edge less the substrate's.", "conduction_offset_eV": "The film's conduction edge less the substrate's.", "work_of_separation_J_per_m2": "The energy to part the interface into two relaxed slabs, with the film still strained.", "shortest_distance_across_A": "The shortest distance between an atom of the substrate and one of the film.", "interface_dipole_eV": "How far joining raises the film's levels against the substrate's, from where a common vacuum level puts them."}, "search": ["the learned potential PET-MAD, with D3's dispersion, relaxed 32 placings of 2 pairs of endings, and has a work of separation of 0.69 J/m² for this one", "MoSe₂ ends, before relaxing and in one cell of its face, in Se, Mo at 1.7 Å", "BaZrO₃ ends, before relaxing and in one cell of its face, in ZrO₂, BaO at 2.1 Å"], "other_endings": ["in the same DFT with BaZrO₃ ending in BaO, ZrO₂ at 2.1 Å, which ranks 0.09 J/m² behind: valence offset +0.00 eV, conduction offset +3.28 eV, dipole −0.72 eV and work of separation 0.41 J/m², with a bare ionisation energy of 4.67 eV for BaZrO₃ and O–Se nearest across (its joined cell's furthest atom, of O, moved 0.28 Å; less sure, for a field in a slab)"], "bonding": "shortest distance across 3.04 Å (Zr–Se, the film's atom first); contacts within 1.17 times their covalent radii and 0.7 Å of both atoms' shortest: Zr–Se 5.9 per nm² at 3.04–3.34 Å", "structure": {"cell_A": [[0.0, 5.733, 0.0], [-14.895, -2.867, 0.0], [0.0, 0.0, 60.48]], "symbols": "Se Mo Se Se Mo Se Se Mo Se Se Mo Se Se Mo Se Se Mo Se Se Mo Se Se Mo Se Se Mo Se Se Mo Se Se Mo Se Se Mo Se Se Mo Se Se Mo Se Se Mo Se Se Mo Se Se Mo Se Se Mo Se Se Mo Se Se Mo Se Se Mo Se Se Mo Se Se Mo Se Se Mo Se Se Mo Se Se Mo Se Se Mo Se Se Mo Se Se Mo Se Se Mo Se Se Mo Se Se Mo Se Se Mo Se Se Mo Se Se Mo Se Se Mo Se Ba O Zr O O Ba O Zr O O Ba O Zr O O Ba O Zr O O Ba O Zr O O Ba O Zr O O Ba O Zr O O Ba O Zr O O Ba O Zr O O Ba O Zr O O Ba O Zr O O Ba O Zr O O Ba O Zr O O Ba O Zr O O Ba O Zr O O Ba O Zr O O Ba O Zr O O Ba O Zr O O Ba O Zr O O Ba O Zr O O Ba O Zr O O Ba O Zr O O Ba O Zr O O Ba O Zr O O Ba O Zr O O", "substrate_atoms": 108, "positions_from_the_learned_potential_A": [[-11.58, 0.96, 7.75], [-13.24, 1.91, 9.4], [-11.58, 0.95, 11.05], [-13.24, 1.91, 14.33], [-11.58, 0.96, 15.99], [-13.24, 1.91, 17.65], [-11.58, 0.96, 20.9], [-13.24, 1.91, 22.56], [-11.58, 0.96, 24.22], [-13.23, 1.93, 27.44], [-11.59, 0.98, 29.11], [-13.25, 1.94, 30.75], [-8.27, 0.96, 7.75], [-9.93, 1.91, 9.4], [-8.27, 0.95, 11.05], [-9.93, 1.91, 14.33], [-8.27, 0.96, 15.99], [-9.93, 1.91, 17.65], [-8.27, 0.96, 20.9], [-9.93, 1.91, 22.56], [-8.27, 0.96, 24.22], [-9.93, 1.94, 27.46], [-8.26, 0.98, 29.1], [-9.92, 1.93, 30.75], [-9.93, 3.82, 7.75], [-11.58, -0.96, 9.4], [-9.93, 3.82, 11.05], [-11.58, -0.96, 14.33], [-9.93, -1.91, 15.99], [-11.58, -0.96, 17.65], [-9.93, -1.91, 20.9], [-11.58, -0.96, 22.56], [-9.93, -1.91, 24.22], [-11.58, -0.93, 27.46], [-9.93, -1.88, 29.12], [-11.61, -0.93, 30.75], [-4.96, 0.96, 7.75], [-6.62, 1.91, 9.4], [-4.96, 0.95, 11.05], [-6.62, 1.91, 14.33], [-4.96, 0.96, 15.99], [-6.62, 1.91, 17.65], [-4.96, 0.96, 20.9], [-6.62, 1.91, 22.56], [-4.96, 0.96, 24.22], [-6.62, 1.93, 27.43], [-4.97, 0.98, 29.1], [-6.62, 1.94, 30.75], [-6.62, 3.82, 7.75], [-8.27, -0.96, 9.4], [-6.62, 3.82, 11.05], [-8.27, -0.96, 14.33], [-6.62, 3.82, 15.99], [-8.27, -0.96, 17.65], [-6.62, 3.82, 20.9], [-8.27, -0.96, 22.56], [-6.62, 3.82, 24.22], [-8.28, -0.93, 27.44], [-6.62, 3.84, 29.09], [-8.26, -0.92, 30.75], [-1.65, 0.96, 7.75], [-3.31, 1.91, 9.4], [-1.65, 0.95, 11.05], [-3.31, 1.91, 14.33], [-1.66, 0.96, 15.99], [-3.31, 1.91, 17.65], [-1.66, 0.96, 20.9], [-3.31, 1.91, 22.56], [-1.66, 0.96, 24.22], [-3.31, 1.94, 27.46], [-1.65, 0.98, 29.11], [-3.31, 1.93, 30.75], [-3.31, 3.82, 7.75], [-4.96, 4.78, 9.4], [-3.31, 3.82, 11.05], [-4.96, 4.78, 14.33], [-3.31, 3.82, 15.99], [-4.96, 4.78, 17.65], [-3.31, 3.82, 20.9], [-4.96, 4.78, 22.56], [-3.31, 3.82, 24.22], [-4.96, -0.93, 27.45], [-3.31, 3.85, 29.12], [-4.99, -0.93, 30.74], [-13.24, -1.91, 7.75], [-14.89, -0.96, 9.4], [-13.24, -1.91, 11.05], [0.0, 1.91, 14.33], [-13.24, -1.91, 15.99], [0.0, 1.91, 17.65], [-13.24, -1.91, 20.9], [0.0, 1.91, 22.56], [-13.24, -1.91, 24.22], [-0.01, 1.93, 27.43], [-13.25, -1.89, 29.1], [-0.0, 1.94, 30.75], [-14.89, 0.96, 7.75], [-1.65, 4.78, 9.4], [-14.89, 0.95, 11.05], [-1.66, 4.78, 14.33], [0.0, 3.82, 15.99], [-1.66, 4.78, 17.65], [0.0, 3.82, 20.9], [-1.66, 4.78, 22.56], [0.0, 3.82, 24.22], [-1.66, 4.8, 27.45], [-14.89, 0.97, 29.09], [-1.63, 4.8, 30.75], [-0.44, 1.91, 52.61], [-0.45, 4.77, 52.73], [-0.45, 4.77, 50.68], [-13.86, 0.47, 50.65], [-1.94, 3.34, 50.65], [-0.45, 1.91, 48.49], [-0.45, 4.77, 48.51], [-0.45, 4.77, 46.41], [-13.85, 0.47, 46.41], [-1.94, 3.34, 46.41], [-0.45, 1.91, 44.29], [-0.45, 4.77, 44.29], [-0.45, 4.77, 42.17], [-13.85, 0.47, 42.17], [-1.94, 3.34, 42.17], [-0.45, 1.91, 40.06], [-0.45, 4.77, 40.06], [-0.45, 4.77, 37.94], [-13.85, 0.48, 37.98], [-1.95, 3.35, 37.97], [-0.45, 1.91, 35.75], [-0.43, 4.77, 35.83], [-0.45, 4.77, 33.8], [-13.85, 0.47, 33.82], [-1.93, 3.33, 33.84], [-6.4, 1.91, 52.61], [-6.41, -0.97, 52.73], [-6.41, -0.96, 50.68], [-4.92, 3.33, 50.65], [-7.9, 3.34, 50.65], [-6.4, 1.91, 48.49], [-6.41, -0.96, 48.51], [-6.41, -0.96, 46.41], [-4.92, 3.34, 46.41], [-7.9, 3.34, 46.41], [-6.41, 1.91, 44.29], [-6.41, -0.96, 44.29], [-6.41, -0.96, 42.17], [-4.92, 3.34, 42.17], [-7.9, 3.34, 42.17], [-6.41, 1.91, 40.06], [-6.41, -0.96, 40.06], [-6.41, -0.96, 37.95], [-4.95, 3.3, 37.97], [-7.93, 3.37, 37.97], [-6.41, 1.91, 35.76], [-6.41, -0.97, 35.83], [-6.41, -0.96, 33.8], [-4.92, 3.33, 33.84], [-7.9, 3.33, 33.81], [-3.42, 4.78, 52.61], [-3.43, 1.9, 52.73], [-3.43, 1.9, 50.68], [-1.94, 0.47, 50.65], [-4.92, 0.47, 50.65], [-3.43, 4.77, 48.49], [-3.43, 1.9, 48.51], [-3.43, 1.91, 46.41], [-1.94, 0.47, 46.41], [-4.92, 0.47, 46.41], [-3.43, 4.77, 44.29], [-3.43, 1.91, 44.29], [-3.43, 1.91, 42.17], [-1.94, 0.47, 42.17], [-4.92, 0.47, 42.17], [-3.43, 4.77, 40.06], [-3.43, 1.91, 40.06], [-3.43, 1.9, 37.94], [-1.92, 0.48, 37.97], [-4.88, 0.43, 37.97], [-3.43, 4.77, 35.76], [-3.43, 1.9, 35.84], [-3.43, 1.9, 33.81], [-1.94, 0.47, 33.86], [-4.92, 0.47, 33.84], [-12.36, 1.91, 52.61], [-12.37, -0.97, 52.73], [-12.36, -0.96, 50.68], [-10.88, 3.33, 50.65], [-13.85, -2.4, 50.65], [-12.36, 1.91, 48.49], [-12.36, -0.96, 48.51], [-12.36, -0.96, 46.41], [-10.88, 3.34, 46.41], [-13.85, -2.39, 46.41], [-12.36, 1.91, 44.29], [-12.36, -0.96, 44.29], [-12.36, -0.96, 42.17], [-10.88, 3.34, 42.17], [-13.85, -2.39, 42.17], [-12.36, 1.91, 40.06], [-12.36, -0.96, 40.06], [-12.37, -0.96, 37.94], [-10.91, 3.31, 37.96], [-13.86, -2.39, 37.98], [-12.37, 1.91, 35.75], [-12.38, -0.96, 35.83], [-12.36, -0.96, 33.8], [-10.88, 3.33, 33.87], [-13.86, -2.39, 33.81], [-9.38, -0.96, 52.61], [-9.39, 1.9, 52.73], [-9.38, 1.9, 50.68], [-7.9, 0.47, 50.65], [-10.88, 0.47, 50.65], [-9.38, -0.96, 48.49], [-9.38, 1.9, 48.51], [-9.39, 1.91, 46.41], [-7.9, 0.47, 46.41], [-10.88, 0.47, 46.41], [-9.39, -0.96, 44.29], [-9.39, 1.91, 44.29], [-9.39, 1.91, 42.17], [-7.9, 0.47, 42.17], [-10.88, 0.47, 42.17], [-9.39, -0.96, 40.06], [-9.39, 1.91, 40.06], [-9.39, 1.91, 37.94], [-7.86, 0.51, 37.97], [-10.84, 0.44, 37.97], [-9.39, -0.96, 35.76], [-9.37, 1.91, 35.84], [-9.39, 1.9, 33.8], [-7.89, 0.47, 33.83], [-10.87, 0.46, 33.86]], "relaxed_positions_A": [[-11.58, 0.96, 7.75], [-13.24, 1.91, 9.4], [-11.58, 0.95, 11.05], [-13.24, 1.91, 14.33], [-11.58, 0.96, 15.99], [-13.24, 1.91, 17.65], [-11.58, 0.96, 20.9], [-13.24, 1.91, 22.56], [-11.58, 0.96, 24.22], [-13.24, 1.91, 27.46], [-11.59, 0.96, 29.13], [-13.24, 1.91, 30.78], [-8.27, 0.96, 7.75], [-9.93, 1.91, 9.4], [-8.27, 0.95, 11.05], [-9.93, 1.91, 14.33], [-8.27, 0.96, 15.99], [-9.93, 1.91, 17.65], [-8.27, 0.96, 20.9], [-9.93, 1.91, 22.56], [-8.27, 0.96, 24.22], [-9.93, 1.91, 27.47], [-8.26, 0.95, 29.12], [-9.92, 1.91, 30.77], [-9.93, 3.82, 7.75], [-11.58, -0.96, 9.4], [-9.93, 3.82, 11.05], [-11.58, -0.96, 14.33], [-9.93, -1.91, 15.99], [-11.58, -0.96, 17.65], [-9.93, -1.91, 20.9], [-11.58, -0.96, 22.56], [-9.93, -1.91, 24.22], [-11.59, -0.96, 27.47], [-9.93, -1.91, 29.13], [-11.6, -0.96, 30.77], [-4.96, 0.96, 7.75], [-6.62, 1.91, 9.4], [-4.96, 0.95, 11.05], [-6.62, 1.91, 14.33], [-4.96, 0.96, 15.99], [-6.62, 1.91, 17.65], [-4.96, 0.96, 20.9], [-6.62, 1.91, 22.56], [-4.96, 0.96, 24.22], [-6.62, 1.91, 27.45], [-4.98, 0.95, 29.12], [-6.62, 1.91, 30.79], [-6.62, 3.82, 7.75], [-8.27, -0.96, 9.4], [-6.62, 3.82, 11.05], [-8.27, -0.96, 14.33], [-6.62, 3.82, 15.99], [-8.27, -0.96, 17.65], [-6.62, 3.82, 20.9], [-8.27, -0.96, 22.56], [-6.62, 3.82, 24.22], [-8.28, -0.96, 27.46], [-6.63, 3.81, 29.12], [-8.27, -0.95, 30.78], [-1.65, 0.96, 7.75], [-3.31, 1.91, 9.4], [-1.65, 0.95, 11.05], [-3.31, 1.91, 14.33], [-1.66, 0.96, 15.99], [-3.31, 1.91, 17.65], [-1.66, 0.96, 20.9], [-3.31, 1.91, 22.56], [-1.66, 0.96, 24.22], [-3.31, 1.92, 27.48], [-1.64, 0.96, 29.12], [-3.31, 1.9, 30.76], [-3.31, 3.82, 7.75], [-4.96, 4.78, 9.4], [-3.31, 3.82, 11.05], [-4.96, 4.78, 14.33], [-3.31, 3.82, 15.99], [-4.96, 4.78, 17.65], [-3.31, 3.82, 20.9], [-4.96, 4.78, 22.56], [-3.31, 3.82, 24.22], [-4.96, -0.96, 27.47], [-3.31, 3.83, 29.14], [-4.98, -0.95, 30.78], [-13.24, -1.91, 7.75], [-14.89, -0.96, 9.4], [-13.24, -1.91, 11.05], [0.0, 1.91, 14.33], [-13.24, -1.91, 15.99], [0.0, 1.91, 17.65], [-13.24, -1.91, 20.9], [0.0, 1.91, 22.56], [-13.24, -1.91, 24.22], [-0.0, 1.91, 27.46], [-13.26, -1.92, 29.12], [-0.0, 1.91, 30.79], [-14.89, 0.96, 7.75], [-1.65, 4.78, 9.4], [-14.89, 0.95, 11.05], [-1.66, 4.78, 14.33], [0.0, 3.82, 15.99], [-1.66, 4.78, 17.65], [0.0, 3.82, 20.9], [-1.66, 4.78, 22.56], [0.0, 3.82, 24.22], [-1.66, 4.77, 27.47], [-14.88, 0.94, 29.12], [-1.63, 4.78, 30.78], [-0.44, 1.91, 52.6], [-0.45, 4.77, 52.72], [-0.45, 4.78, 50.66], [-13.86, 0.47, 50.64], [-1.94, 3.34, 50.64], [-0.45, 1.91, 48.48], [-0.45, 4.78, 48.5], [-0.45, 4.78, 46.4], [-13.86, 0.48, 46.4], [-1.94, 3.34, 46.4], [-0.45, 1.91, 44.28], [-0.45, 4.78, 44.28], [-0.45, 4.78, 42.16], [-13.86, 0.48, 42.16], [-1.94, 3.34, 42.16], [-0.45, 1.91, 40.04], [-0.45, 4.78, 40.04], [-0.45, 4.78, 37.95], [-13.85, 0.48, 37.95], [-1.95, 3.36, 37.94], [-0.45, 1.91, 35.75], [-0.43, 4.77, 35.8], [-0.45, 4.78, 33.8], [-13.86, 0.48, 33.75], [-1.94, 3.34, 33.79], [-6.4, 1.91, 52.6], [-6.41, -0.96, 52.72], [-6.41, -0.96, 50.66], [-4.92, 3.34, 50.64], [-7.9, 3.34, 50.64], [-6.41, 1.91, 48.48], [-6.41, -0.96, 48.5], [-6.41, -0.96, 46.4], [-4.92, 3.34, 46.4], [-7.9, 3.34, 46.4], [-6.41, 1.91, 44.28], [-6.41, -0.96, 44.28], [-6.41, -0.96, 42.16], [-4.92, 3.34, 42.16], [-7.9, 3.34, 42.16], [-6.41, 1.91, 40.04], [-6.41, -0.96, 40.04], [-6.41, -0.96, 37.95], [-4.95, 3.32, 37.94], [-7.93, 3.38, 37.94], [-6.41, 1.91, 35.75], [-6.42, -0.96, 35.8], [-6.41, -0.95, 33.8], [-4.92, 3.34, 33.78], [-7.89, 3.34, 33.76], [-3.42, 4.78, 52.6], [-3.43, 1.9, 52.72], [-3.43, 1.91, 50.66], [-1.94, 0.47, 50.64], [-4.92, 0.47, 50.64], [-3.43, 4.78, 48.48], [-3.43, 1.91, 48.5], [-3.43, 1.91, 46.4], [-1.94, 0.48, 46.4], [-4.92, 0.48, 46.4], [-3.43, 4.78, 44.28], [-3.43, 1.91, 44.28], [-3.43, 1.91, 42.16], [-1.94, 0.48, 42.16], [-4.92, 0.48, 42.16], [-3.43, 4.78, 40.04], [-3.43, 1.91, 40.04], [-3.43, 1.91, 37.94], [-1.93, 0.49, 37.93], [-4.89, 0.45, 37.94], [-3.43, 4.78, 35.76], [-3.43, 1.91, 35.82], [-3.43, 1.91, 33.8], [-1.94, 0.48, 33.8], [-4.92, 0.48, 33.79], [-12.36, 1.91, 52.6], [-12.37, -0.96, 52.72], [-12.36, -0.96, 50.66], [-10.88, 3.34, 50.64], [-13.86, -2.39, 50.64], [-12.36, 1.91, 48.48], [-12.36, -0.96, 48.5], [-12.37, -0.96, 46.4], [-10.88, 3.34, 46.4], [-13.86, -2.39, 46.4], [-12.37, 1.91, 44.28], [-12.37, -0.96, 44.28], [-12.37, -0.96, 42.16], [-10.88, 3.34, 42.16], [-13.86, -2.39, 42.16], [-12.37, 1.91, 40.04], [-12.37, -0.96, 40.04], [-12.37, -0.96, 37.94], [-10.9, 3.32, 37.93], [-13.86, -2.38, 37.94], [-12.37, 1.91, 35.75], [-12.39, -0.95, 35.81], [-12.36, -0.95, 33.8], [-10.88, 3.34, 33.81], [-13.86, -2.39, 33.75], [-9.38, -0.95, 52.6], [-9.39, 1.9, 52.72], [-9.39, 1.91, 50.66], [-7.9, 0.47, 50.64], [-10.88, 0.47, 50.64], [-9.38, -0.96, 48.48], [-9.39, 1.91, 48.5], [-9.39, 1.91, 46.4], [-7.9, 0.48, 46.4], [-10.88, 0.48, 46.4], [-9.39, -0.96, 44.28], [-9.39, 1.91, 44.28], [-9.39, 1.91, 42.16], [-7.9, 0.48, 42.16], [-10.88, 0.48, 42.16], [-9.39, -0.96, 40.04], [-9.39, 1.91, 40.04], [-9.39, 1.91, 37.94], [-7.87, 0.51, 37.94], [-10.85, 0.45, 37.93], [-9.39, -0.95, 35.75], [-9.37, 1.91, 35.81], [-9.39, 1.91, 33.8], [-7.9, 0.48, 33.77], [-10.88, 0.48, 33.8]], "largest_force_eV_per_A": 0.016}, "run_times": ["structure search with the learned potential PET-MAD and D3 (233 atoms): 344 s on 16 vCPUs (Intel Xeon).", "r²SCAN+rVV10 potentials and edges of a bulk crystal in our DFT code, 2 runs (5 to 6 atoms): 5 s each on 16 vCPUs (AMD EPYC).", "HSE06 band edges of a bulk crystal in our DFT code, 2 runs (5 to 6 atoms): 5 to 9 s each on 16 vCPUs (AMD EPYC).", "r²SCAN+rVV10 relaxation of a slab in our DFT code, 5 runs (108 to 233 atoms): 115 to 3,845 s each on 16 vCPUs (AMD EPYC).", "r²SCAN+rVV10 single point of a slab in our DFT code, 5 runs (108 to 233 atoms): 92 to 1,526 s each on 16 vCPUs (AMD EPYC)."]}